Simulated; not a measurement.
{"formula": "Ra2SrV2O8", "space_group": "R3m", "property": "effective masses", "method": {"name": "r²SCAN without spin–orbit coupling or phonons, as the bare bands' conductivity masses, averaged over each edge's carriers at 300 K", "program": "The DFT code and BoltzTraP2 26.3.1"}, "notes": ["A carrier's mass is the harmonic mean over directions.", "The distance to the next band is the least at one k-point, among the states within 0.1 eV of the edge.", "Spin–orbit coupling on its heavy atoms can change the masses markedly.", "Coordinates of k are in the reciprocal axes of the conventional cell.", "The remaining notes are on the crystal's structure and ground state.", "Nearly all the compounds of Ra from which the hull is built are copies of like elements' compounds, so a missing competing phase is likelier than usual.", "In our tests on thirteen oxides of pentavalent V, the gap in r²SCAN was from 13% narrower than the measured one to 30% wider, and more often wider."], "caution": "Some of these results are doubtful; see the notes after them.", "values": {"electron_mass_mₑ": 3.0, "electron_masses_by_direction_mₑ": {"in the ab plane": 3.1, "along c": 2.9}, "electron_density_of_states_mass_mₑ": 5.5, "effective_density_of_conduction_states_at_300_K_per_cm3": 3.2e+20, "conduction_bottom_at": "zone-boundary point k = (0.5, 0, 0.5)", "distance_to_the_next_conduction_band_eV": 0.21, "hole_mass_mₑ": 6.4, "hole_masses_by_direction_mₑ": {"in the ab plane": 6.2, "along c": 6.8}, "hole_density_of_states_mass_mₑ": 17, "effective_density_of_valence_states_at_300_K_per_cm3": 1.7e+21, "valence_top_at": "zone-boundary point k = (0, 0, 1.5)", "distance_to_the_next_valence_band_eV": 0.0}, "structure": {"cell": {"a": 5.81, "c": 21.346}, "sites": [["Ra", "3a", 0, 0, 0], ["Ra", "3a", 0, 0, 0.205], ["Sr", "3a", 0, 0, 0.4123], ["V", "3a", 0, 0, 0.6136], ["V", "3a", 0, 0, 0.7953], ["O", "3a", 0, 0, 0.5331], ["O", "3a", 0, 0, 0.8746], ["O", "9b", 0.1609, 0.8391, 0.7692], ["O", "9b", 0.1738, 0.8262, 0.3087]], "relaxed_in": "r²SCAN", "starting_structure": "a guess, made by putting other elements into another crystal's structure, with its cell estimated from like compounds, by learned potentials and a fit to DFT's volumes"}, "ground_state": {"method": "r²SCAN", "program": "dft", "energy_above_hull_meV_per_atom": 24, "magnetic_order": "none"}, "notes_on_the_results": {"notes": ["Two bands meet at the valence top, to within 5 meV.", "HSE06 puts the valence top near k = (0.33, 0.35, 0.12), so the holes' masses may differ from these."], "on_the_method": {"known_error": "We have no test on bands as narrow as its holes', whose masses depend strongly on the functional, and whose real carriers often hop as small polarons, while in our tests the electrons' masses of 12 semiconductors were 8% off HSE06's."}}, "run_times": {"this_property": ["r²SCAN single point with band energies, 2 runs (13 atoms, 4×4×4 k-mesh): 17 s (bands at 1 k-point) and 40 s (bands at 32 k-points) on 4 vCPUs (Intel Xeon).", "r²SCAN single point with band energies, 4 runs (13 atoms, 4×4×4 k-mesh): from 19 s (bands at 81 k-points) to 55 s (bands at 320 k-points) on 16 vCPUs (Intel Xeon), summing to 2.6 min.", "BoltzTraP2, band interpolation and Boltzmann transport (13 atoms, 11 bands, 289 irreducible k-points): 10 s on 4 vCPUs (Intel Xeon).", "Together these used 46 vCPU-minutes."]}}